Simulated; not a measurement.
{"formula": "Y2Pd4AlSn3", "space_group": "P-4m2", "property": "plasma frequency and Fermi velocity", "method": {"name": "r²SCAN", "program": "The DFT code and BoltzTraP2 26.3.1", "known_error": "In our tests on 28 metals, its plasma frequencies missed the measured ones by 13% in the median and were mostly too high, most of all in the magnets Fe and FeSn, at 1.7 and 2.6 times the measured."}, "notes": ["BoltzTraP2 interpolated the bands from 1632 irreducible k-points. The sums over the Fermi surface are at 300 K, without spin–orbit coupling. The plasma frequency is Drude's, unscreened. All electrons are taken to have one mean free path λ, which isn't calculated. Correlations that make electrons heavier are left out."], "values": {"plasma_frequency_eV": 4.78, "rms_fermi_velocity_1e5_m_per_s": 6.17, "resistivity_times_mean_free_path_1e-16_ohm_m2": 13.8, "lowest_plasma_frequency_eV": 3.89, "highest_plasma_frequency_eV": 5.17, "resistivity_times_mean_free_path_along_best_axis_1e-16_ohm_m2": 11.8, "resistivity_times_mean_free_path_along_worst_axis_1e-16_ohm_m2": 21.2}, "structure": {"cell": {"a": 4.356, "c": 10.939}, "sites": [["Y", "2g", 0, 0.5, 0.2534], ["Pd", "1a", 0, 0, 0], ["Pd", "1b", 0.5, 0.5, 0], ["Pd", "2g", 0, 0.5, 0.6295], ["Al", "1c", 0.5, 0.5, 0.5], ["Sn", "1d", 0, 0, 0.5], ["Sn", "2g", 0, 0.5, 0.8642]], "relaxed_in": "r²SCAN", "starting_structure": "a guess, made by putting other elements into a known structure and scaling its cell"}, "ground_state": {"method": "r²SCAN", "program": "dft", "energy_above_hull_meV_per_atom": 90, "magnetic_order": "none"}, "notes_on_the_results": {"notes": ["The plasma frequency is 5.17 eV in the ab plane and 3.89 along c, with a root mean square of 4.78. On their own k-mesh, these sums have 0.48 states per eV and atom at the Fermi level.", "The resistivity times λ is 11.8 × 10⁻¹⁶ Ω m² in the ab plane and 21.2 along c, with a harmonic mean of 13.8."]}, "run_times": {"this_property": ["r²SCAN single point with band energies (10 atoms, 256 k-points, bands at 50 k-points): 31 s on 4 vCPUs (AMD EPYC).", "r²SCAN single point with band energies, 9 runs (10 atoms, 256 k-points): from 14 s (bands at 252 k-points) to 45 s (bands at 320 k-points) on 16 vCPUs (AMD EPYC), summing to 4.4 min.", "BoltzTraP2, band interpolation and Boltzmann transport, 5 runs (10 atoms, 7 bands): from 5 s (252 irreducible k-points) to 28 s (1,632 irreducible k-points) on 4 vCPUs (AMD EPYC), summing to 58 s.", "Together these used 76 vCPU-minutes."]}}